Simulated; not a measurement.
{"property": "segregation of a dopant, solute or vacancy to a planar fault", "host": "GaAs", "host_structure": "zinc-blende", "fault": "antiphase boundary on (1 1 0)", "guest": "Be on a site of Ga, at a charge of −1", "series": ["Guests on sites of Ga at the antiphase boundary on (1 1 0) in zinc-blende GaAs"], "definition": "A segregation energy is that of the cell with the guest at a site, less that with it at the reference, 9.1 Å from the fault's middle. A negative one means that the fault binds the guest. The two elements change places across the boundary, so that as built like atoms bond, as many of each. As the clean fault relaxed, its two sides moved 0.3 Å sideways from the ideal structure's. The cell has a uniform background of opposite charge, and no free carriers. The record is for this charge alone, which needn't be the stable one.", "method": "r²SCAN in VASP 6.6.1, with plane waves and PAW, in a fixed periodic cell of 216 sites, in which the faults lie 18 Å apart and the guest 11.3 Å from its images. The learned potential PET-MAD, which knows no charge, relaxed 20 starts, with the guest or its neighbours pushed off each site. r²SCAN relaxed every atom, from each ideal site, shaken and without symmetry. It took the PAW files As, Ga and Be, and our own optimiser moved the atoms. Any Bader charges are critic2's, on VASP's grid, and any moments are within the PAW spheres. The plane waves had a cutoff of 350 eV, with Gaussian smearing of 0.01 eV, and energies are taken to zero width. The k-mesh was 2×2×1, shifted off Γ. Each final structure was run with and without spin, unless it had closed shells and a gap of over 0.4 eV, and the lower state kept. HSE06 and PBEsol repeated the main sites as single points on r²SCAN's structures, at 350 and 350 eV. The structures were scaled by 1.002 for PBEsol, which brings the pure host to that functional's own volume. HSE06 began from r²SCAN's spin, at the one k-point (¼, ¼, ¼) and with a coarser grid for the orbitals, and its energies add r²SCAN's change from those to its own mesh and grid. There is no spin–orbit coupling, and no vibration or temperature. Neighbours are listed out to 3.00 Å, or to 1.22 times the nearest one's distance if that is more. The clean fault's and the perfect crystal's values are from smaller cells, with their own meshes and cutoffs. VASP's warning BRMIX is harmless where it comes from starting a charged cell with neutral atoms' densities.", "known_errors": "No segregation energy has been checked against a measurement. Wider or longer cells moved ten guests' energies by 0.003 eV (3%) on average, and at most by 0.019. A search with about three times the starts, and harder shakes, changed one of 32 cases drawn at random by over 0.01 eV: an interstitial H, by 0.08. None of those guests had a lone pair. Any checks and tests that are quoted were made in another program, our DFT code, on like cells. On 33 cases in semiconductors, the two programs' segregation energies differed on average by 0.005 eV (2%) in r²SCAN and 0.004 (2%) in HSE06, and at most by 0.04 of 1.5 eV.", "segregation_energy_on_the_site_nearest_the_fault's_middle_eV": {"r2SCAN": 0.281, "HSE06": 0.277, "PBEsol": 0.236}, "agreement": "The methods agree on the sign. They span 0.045, or 17% of their mean size.", "lowest_site_near_the_fault": {"height_ang": -5.05, "segregation_energy_eV": {"r2SCAN": -0.004, "HSE06": -0.006, "PBEsol": -0.007}}, "sites": [{"height_ang": -0.95, "segregation_energy_eV": {"r2SCAN": 0.281, "HSE06": 0.277, "PBEsol": 0.236}, "r2SCAN": {"without_the_guest": {"neighbours_ang": "1 Ga at 2.415, 1 As at 2.460, 2 As at 2.480"}, "neighbours_ang": "1 As at 2.268, 1 Ga at 2.274, 2 As at 2.283", "move_off_the_site_ang": 0.14, "bader_charge_e": 1.5, "gap_on_a_mesh_that_misses_the_band_edges_eV": 1.09}}, {"height_ang": -3.02, "segregation_energy_eV": {"r2SCAN": 0.008, "HSE06": 0.008, "PBEsol": 0.014}, "r2SCAN": {"without_the_guest": {"neighbours_ang": "2 As at 2.452, 1 As at 2.465, 1 As at 2.487"}, "neighbours_ang": "2 As at 2.289, 1 As at 2.302, 1 As at 2.328", "move_off_the_site_ang": 0.0, "bader_charge_e": 1.5, "gap_on_a_mesh_that_misses_the_band_edges_eV": 1.15}}, {"height_ang": -5.05, "segregation_energy_eV": {"r2SCAN": -0.004, "HSE06": -0.006, "PBEsol": -0.007}, "r2SCAN": {"without_the_guest": {"neighbours_ang": "1 As at 2.446, 1 As at 2.451, 2 As at 2.456"}, "neighbours_ang": "1 As at 2.278, 1 As at 2.285, 2 As at 2.295", "move_off_the_site_ang": 0.01, "bader_charge_e": 1.5, "gap_on_a_mesh_that_misses_the_band_edges_eV": 1.2}}, {"height_ang": -7.03, "segregation_energy_eV": {"r2SCAN": 0.015}, "r2SCAN": {"without_the_guest": {"neighbours_ang": "2 As at 2.455, 2 As at 2.462"}, "neighbours_ang": "2 As at 2.292, 2 As at 2.300", "move_off_the_site_ang": 0.0, "bader_charge_e": 1.5, "gap_on_a_mesh_that_misses_the_band_edges_eV": 1.25}}, {"height_ang": 9.05, "role": "the reference", "stands_at_eV": 0.0, "r2SCAN": {"without_the_guest": {"neighbours_ang": "4 As at 2.454"}, "neighbours_ang": "2 As at 2.288, 2 As at 2.296", "move_off_the_site_ang": 0.01, "bader_charge_e": 1.5, "gap_on_a_mesh_that_misses_the_band_edges_eV": 1.29}}], "clean_fault_r2SCAN": {"energy_mJ_per_m2": 497, "expansion_along_the_normal_ang": 0.044, "volume_for_each_site_ang3": 22.86}, "perfect_crystal_r2SCAN": {"space_group": "F-43m (216)", "unstrained_cell_to_which_the_indices_refer": {"a_ang": 5.672, "b_ang": 5.672, "c_ang": 5.672, "alpha": 90.0, "beta": 90.0, "gamma": 90.0}, "bulk_modulus_at_fixed_shape_and_sites_GPa": 74, "unstrained_gap_on_its_own_denser_mesh_eV": 0.98}, "structures_r2SCAN": {"about": "The atoms are those nearest the guest, in Å from it, with z along the fault's normal.", "cell_ang": [[0.0, 11.344, 0.0], [-12.032, 0.0, 0.0], [0.0, 0.0, 36.183]], "at_a_height_of_-0.95_ang": ["Be 0.000 0.000 0.000", "As 0.001 -1.295 -1.862", "Ga 0.000 -1.431 1.767", "As 1.895 1.274 0.004", "As -1.894 1.274 0.004", "As 1.994 2.596 2.074", "As -1.993 2.596 2.074", "Ga -1.966 -2.752 -1.940", "Ga 1.967 -2.752 -1.940", "Ga 0.000 -0.004 -3.933", "Ga -1.999 2.842 -1.912", "Ga 2.000 2.842 -1.912", "Ga 3.971 -0.076 0.107", "Ga -3.971 -0.077 0.107", "As 0.000 -0.334 4.034", "As 1.959 -3.010 2.088", "As -1.958 -3.010 2.088", "Ga 0.000 4.065 1.988"], "at_the_reference": ["Be 0.000 0.000 0.000", "As 0.002 1.330 -1.861", "As 0.002 1.329 1.862", "As -1.876 -1.320 0.000", "As 1.880 -1.319 0.000", "Ga 0.002 0.030 -3.926", "Ga 0.002 0.031 3.927", "Ga -1.991 -2.795 1.953", "Ga -1.955 2.794 -1.991", "Ga -1.955 2.793 1.992", "Ga -1.991 -2.796 -1.954", "Ga 1.996 -2.795 1.953", "Ga 1.960 2.794 -1.990", "Ga 1.960 2.793 1.992", "Ga 1.997 -2.796 -1.953", "Ga -3.962 -0.032 0.000", "Ga 3.967 -0.032 0.000"]}, "run_times": ["r²SCAN relaxation of the perfect crystal, in VASP (2 atoms): 119 s on 16 vCPUs (AMD EPYC).", "a search of a boundary's structures on the learned potential PET-MAD (36 atoms): 44 s on 16 vCPUs (AMD EPYC).", "r²SCAN relaxation of a fault, with single points of it and of the perfect crystal, in VASP (36 atoms): 2,932 s on 32 vCPUs (AMD EPYC).", "a search of a guest's sites and forms on the learned potential PET-MAD (216 atoms): 104 s on 16 vCPUs (AMD EPYC).", "r²SCAN runs of the wide cell without a guest, in VASP, 2 runs (216 atoms): 647 to 3,442 s each on 32 vCPUs (AMD EPYC, Intel Xeon).", "r²SCAN relaxation and single point of a guest at one site, in VASP, 5 runs (216 atoms): 1,763 to 3,002 s each on 32 vCPUs (AMD EPYC, Intel Xeon).", "HSE06 single points on r²SCAN's structures, in VASP, 4 runs (216 atoms): 3,397 to 3,943 s each on 32 vCPUs (AMD EPYC, Intel Xeon).", "PBEsol search for the perfect crystal's volume, in VASP (2 atoms): 22 s on 16 vCPUs (Intel Xeon).", "PBEsol single points on r²SCAN's structures, in VASP, 4 runs (216 atoms): 227 to 374 s each on 32 vCPUs (AMD EPYC, Intel Xeon)."]}